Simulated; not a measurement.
{"formula": "MnSe2", "space_group": "R-3m", "property": "band gap", "method": {"name": "HSE06, without phonons or spin–orbit coupling", "program": "dft", "known_error": "In our tests HSE06 and r²SCAN disagreed on which magnets are half-metals, as on Co₂MnSi and Co₂FeSi, and we have no test of one spin's gap against measurement."}, "notes": ["HSE06 exaggerates a metal's splitting of the spins, and can make a half-metal of one that really has no such gap, or no moments.", "The calculation keeps the crystal's symmetry, so it could miss a gap that needs orbitals or charges to order, or atoms to pair.", "The remaining notes are on the crystal's structure and ground state.", "Without a U, r²SCAN+rVV10 can turn an insulating sulfide or selenide with moments into a metal, as r²SCAN did GaV₄S₈ in our tests, though most such metals had no gap in HSE06 either.", "r²SCAN+rVV10 can give a metal moments that are too large, or that the real one lacks, and can choose the wrong order.", "r²SCAN's large moments on Mn made several metals' volumes over 5% too large in our tests."], "caution": "The crystal's structure or ground state is in some doubt; see the notes after the results.", "values": {"band_gap_eV": 0.0, "gap_of_one_spin_eV": 1.48}, "structure": {"cell": {"a": 3.541, "c": 17.803}, "sites": [["Mn", "3a", 0, 0, 0], ["Se", "6c", "1/3", "-1/3", 0.4121]], "relaxed_in": "r²SCAN+rVV10", "starting_structure": "a guess, made by putting other elements into another crystal's structure, and relaxing or resizing it with learned potentials"}, "ground_state": {"method": "r²SCAN+rVV10", "program": "dft", "energy_above_hull_meV_per_atom": 6, "band_gap_eV": 0.0, "magnetic_order": "ferromagnetic"}, "notes_on_the_results": {"notes": ["It is a half-metal in HSE06: the minority spin has a gap of 1.48 eV, with the Fermi level about 0.4 eV above the gap's lower edge.", "In r²SCAN+rVV10 it isn't a half-metal.", "The remaining notes are on the crystal's structure and ground state.", "The crystal's relaxation moved far from the starting structure.", "The crystal lies 6 meV per atom above another structure of this formula, one built by analogy with a form of VSe₂, in space group P-3m1."]}, "run_times": {"this_property": ["HSE06 single point with band energies, 2 runs (3 atoms, 256 k-points, bands at 6 k-points, spin-polarised): 42 to 51 s each on 16 vCPUs (Intel Xeon).", "PBEsol+U single point, 6 runs (3 atoms, 32 k-points, spin-polarised): 5 to 7 s each on 4 vCPUs (Intel Xeon), summing to 36 s.", "PBEsol+U search for the lowest filling of the orbitals (3 atoms, 32 k-points, spin-polarised, light settings): 4 s on 4 vCPUs (Intel Xeon).", "Together these used 27 vCPU-minutes."]}}